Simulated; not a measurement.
{"material": "C2/c CaAl₄O₇(100) on P-4m2 Si₃Ge(210) [diamond structure (310)]", "family": "junctions of semiconductors and insulators", "design": {"substrate": "Si3Ge", "film": "CaAl4O7", "fit": 1}, "method": "One abrupt interface between two stoichiometric slabs in vacuum, at 0 K, with the film strained to the substrate. Indices are on the axes of each space group's standard setting. Each crystal was relaxed beforehand in r²SCAN+rVV10 in VASP. The learned potential PET-MAD ranked its faces and endings, and with D3 chose the arrangement, and but for magnetic metals and some other magnets set the film's thinning and inner displacements and each slab's far face, which DFT holds as they are. r²SCAN+rVV10 in our DFT code (PAW, 480 eV, dipole correction) relaxed up to 6 Å on each side of the interface, and the same atoms of each slab alone, for up to three pairs of endings. The values are those of the pair with the highest work of separation less the cost of its two cuts, which is the potential's less what the bare slabs gain in DFT. Band edges are those of the unstrained bulk crystals in HSE06, plus any spin–orbit shift from r²SCAN in VASP, lined up by the atoms' potentials in each slab's middle, and followed to the interface along any field there.", "check_against_measurements": {"summary": "The valence offsets were compared with published measurements on 103 pairs, whatever face was measured, and the conduction offsets on 40, many of them derived from measured gaps. They were 0.91 and 0.93 eV off (root mean square). Half of the valence offsets were within 0.38 eV, but 19 missed by over 1 eV, and the worst by 3.9 eV. Sorted afterwards, those with a face that is said to be made neutral by a partly filled plane, or with a warning of a field, did no better than predicting no change, and those with a gap of over 6 eV were about 1.2 eV off. The work and the dipole are unchecked. About a fifth of the library was added after this comparison: most of its magnets, ordered alloys and semimetals, every crystal of over 24 atoms, and those with Pr, Nd or a noble gas.", "properties": {"valence offset": {"bar": "missed, with a mean error in a change of 0.92 eV, against a bar of 0.35 and 1.76 for predicting no change", "least_change_taken_as_resolved": "0.95 eV"}, "conduction offset": {"bar": "missed, with a mean error in a change of 0.70 eV, against a bar of 0.35 and 1.42 for predicting no change", "least_change_taken_as_resolved": "0.95 eV"}}}, "warnings": ["Under this face, Si₃Ge's ordered cell has planes with unlike shares of Si and Ge, where a random alloy's are alike. So its bare levels and the values belong to this ordering and ending, and needn't be the alloy's.", "Si₃Ge is a small ordered cell, which stands for a crystal whose mixed atoms are usually disordered. Its gap and band edges may differ from a random one's by a few tenths of an eV.", "Nothing tests how far the two crystals would react in time, or whether this interface could be grown. Other faces, endings or oxygen contents can give very different values."], "caution": "Some of these results are doubtful; see the notes after them.", "substrate": {"formula": "Si3Ge", "space_group": "P-4m2", "lattice_lengths_A": [3.868, 3.868, 5.496], "face": "(210)", "cells_in_the_ending": 1, "outer_planes_before_relaxing": "Si, SiGe at 0.9 Å, Si₂ at 1.7 Å, SiGe at 2.6 Å (the cut goes through a plane of Si₂, and leaves it partly filled, with Si)", "on_the_relaxed_bare_face": "each element's outermost atom lies at a depth of 0.0 Å for Si and 1.1 Å for Ge", "hse06_gap_eV": 0.82, "r2scan_rvv10_gap_without_spin_orbit_coupling_eV": 0.47, "spin_orbit_coupling_included": true, "bare_ionisation_energy_eV": 5.1, "bare_electron_affinity_eV": 4.27}, "film": {"formula": "CaAl4O7", "space_group": "C2/c", "lattice_lengths_A": [12.825, 8.862, 5.441], "face": "(100)", "cells_in_the_ending": 1, "outer_planes_before_relaxing": "CaO, Al₂O₄ at 1.4 Å, Al₂ at 2.0 Å, O₂ at 2.4 Å (the cut goes through a plane of Ca₂O₂, and leaves it partly filled, with CaO)", "on_the_relaxed_bare_face": "each element's outermost atom lies at a depth of 0.0 Å for O, 0.4 Å for Ca and 1.1 Å for Al", "note": "The lattice lengths are the unstrained crystal's, and the bare levels the strained film's.", "hse06_gap_eV": 5.88, "r2scan_rvv10_gap_without_spin_orbit_coupling_eV": 4.73, "spin_orbit_coupling_included": false, "bare_ionisation_energy_eV": 6.85, "bare_electron_affinity_eV": 0.97}, "fit": "1 cell of CaAl₄O₇(100) on 1 of Si₃Ge(210), with [001] along [001], in 47.5 Å² and 130 atoms; the film is strained by +1.0% and −2.4% in the plane and +0.7% along its normal", "values": {"valence_offset_eV": -3.43, "conduction_offset_eV": 1.63, "work_of_separation_J_per_m2": 1.44, "shortest_distance_across_A": 1.68, "interface_dipole_eV": -1.67, "alignment": "straddling (type I), with the lower conduction edge in Si₃Ge and the higher valence edge in Si₃Ge"}, "standard_errors": {}, "definitions": {"valence_offset_eV": "The film's valence edge less the substrate's.", "conduction_offset_eV": "The film's conduction edge less the substrate's.", "work_of_separation_J_per_m2": "The energy to part the interface into two relaxed slabs, with the film still strained.", "shortest_distance_across_A": "The shortest distance between an atom of the substrate and one of the film.", "interface_dipole_eV": "How far joining raises the film's levels against the substrate's, from where a common vacuum level puts them."}, "search": ["the learned potential PET-MAD, with D3's dispersion, relaxed 32 placings, and has a work of separation of 1.53 J/m² for this one", "Si₃Ge ends, before relaxing and in one cell of its face, in Si, SiGe at 0.9 Å, Si₂ at 1.7 Å, SiGe at 2.6 Å (the cut goes through a plane of Si₂, and leaves it partly filled, with Si)", "CaAl₄O₇ ends, before relaxing and in one cell of its face, in CaO, Al₂O₄ at 1.4 Å, Al₂ at 2.0 Å, O₂ at 2.4 Å (the cut goes through a plane of Ca₂O₂, and leaves it partly filled, with CaO)", "Si₃Ge's indices are on its ordered cell's axes, and its (210) is the (310) face of its parent diamond structure", "the far face of Si₃Ge, away from the interface, is capped with hydrogen, which the count of atoms includes"], "other_endings": [], "bonding": "shortest distance across 1.68 Å (O–Si, the film's atom first); contacts within 1.17 times their covalent radii and 0.7 Å of both atoms' shortest: O–Si 2.1 per nm² at 1.68 Å, Al–Si 2.1 per nm² at 2.55 Å, Ca–Si 2.1 per nm² at 3.11 Å, Ca–Ge 2.1 per nm² at 3.34 Å", "structure": {"cell_A": [[5.496, 0.0, 0.0], [0.0, 8.649, 0.0], [0.0, 0.0, 56.0]], "symbols": "Si Ge Si Si Si Ge Si Si Si Ge Si Si Si Ge Si Si Si Ge Si Si Si Ge Si Si Si Ge Si Si Si Ge Si Si Si Ge Si Si Si Ge Si Si Si Ge Si Si Si Ge Si Si Si Ge Si Si H H H H H H Ca O O O O O Al Al Al Al O O O O Al Al Al Al O O O O Ca Ca O O O O O O Al Al Al Al O O O O Al Al Al Al O O O O Ca Ca O O O O O O Al Al Al Al O O O O Al Al Al Al O O O O Ca O", "substrate_atoms": 58, "positions_from_the_learned_potential_A": [[2.99, 4.6, 8.13], [0.11, 1.83, 8.99], [1.39, 6.06, 9.03], [2.69, 7.75, 9.96], [4.09, 3.45, 9.86], [5.5, 5.16, 10.74], [1.4, 0.88, 10.75], [2.75, 2.6, 11.6], [4.1, 6.9, 11.62], [5.49, 0.0, 12.47], [1.41, 4.33, 12.47], [2.75, 6.05, 13.35], [4.08, 1.73, 13.33], [0.0, 3.46, 14.2], [1.4, 7.78, 14.2], [2.75, 0.86, 15.07], [4.09, 5.19, 15.07], [0.0, 6.92, 15.93], [1.4, 2.59, 15.93], [2.75, 4.32, 16.8], [4.09, 0.0, 16.8], [0.0, 1.73, 17.66], [1.4, 6.05, 17.66], [2.75, 7.78, 18.53], [4.09, 3.46, 18.53], [0.0, 5.19, 19.39], [1.4, 0.86, 19.39], [2.75, 2.59, 20.26], [4.09, 6.92, 20.26], [0.0, 0.0, 21.12], [1.4, 4.32, 21.12], [2.75, 6.05, 21.99], [4.09, 1.73, 21.99], [0.0, 3.46, 22.85], [1.4, 7.78, 22.85], [2.75, 0.86, 23.72], [4.09, 5.19, 23.72], [0.0, 6.92, 24.58], [1.4, 2.59, 24.58], [2.72, 4.34, 25.39], [4.09, 0.02, 25.46], [0.04, 1.71, 26.38], [1.4, 6.05, 26.33], [2.8, 7.72, 27.2], [4.09, 3.53, 27.07], [5.44, 5.3, 28.08], [1.42, 0.7, 28.15], [2.76, 2.54, 28.68], [3.87, 6.87, 29.11], [5.17, 0.21, 29.92], [0.88, 3.59, 29.53], [4.43, 2.48, 30.31], [4.03, 5.46, 7.49], [2.48, 3.71, 7.06], [4.93, 0.76, 8.14], [1.05, 2.55, 8.03], [0.54, 6.64, 7.95], [3.54, 8.23, 8.83], [4.23, 5.73, 48.55], [5.08, 7.84, 48.94], [2.69, 4.34, 47.83], [5.27, 3.7, 48.07], [0.52, 6.08, 47.24], [3.22, 1.58, 48.06], [0.9, 7.7, 47.67], [4.03, 0.13, 47.85], [1.08, 4.44, 47.24], [3.8, 3.04, 47.41], [2.7, 7.65, 47.21], [5.47, 0.27, 46.77], [1.25, 3.96, 45.54], [3.99, 3.1, 45.58], [2.69, 7.25, 45.32], [5.43, 0.14, 45.03], [2.81, 4.12, 44.68], [0.01, 3.13, 44.61], [3.37, 5.75, 44.79], [0.52, 1.55, 44.27], [1.11, 7.55, 44.63], [3.8, 8.41, 44.59], [2.38, 1.01, 43.15], [5.13, 6.38, 43.15], [2.38, 3.39, 43.15], [5.13, 3.99, 43.15], [0.93, 8.49, 41.71], [3.68, 7.55, 41.71], [4.1, 1.58, 41.68], [1.35, 5.81, 41.68], [4.67, 3.19, 41.66], [1.92, 4.19, 41.66], [4.81, 0.11, 41.11], [2.06, 7.27, 41.11], [0.74, 3.18, 40.77], [3.49, 4.2, 40.77], [4.91, 8.53, 39.34], [2.17, 7.5, 39.34], [0.85, 2.95, 39.0], [3.6, 4.43, 39.0], [0.99, 8.51, 38.45], [3.74, 7.52, 38.45], [1.55, 1.48, 38.43], [4.31, 5.9, 38.44], [4.73, 3.22, 38.4], [1.98, 4.16, 38.4], [0.53, 5.33, 36.96], [3.27, 2.05, 36.96], [0.52, 7.72, 36.96], [3.28, 8.31, 36.96], [4.55, 4.16, 35.61], [1.81, 3.25, 35.61], [2.24, 5.94, 35.46], [4.98, 1.47, 35.54], [2.8, 7.56, 35.44], [0.04, 8.51, 35.49], [2.95, 4.44, 35.0], [0.19, 2.95, 35.04], [4.37, 7.58, 34.49], [1.57, 8.53, 34.53], [3.07, 4.09, 33.25], [0.3, 3.18, 33.29], [4.42, 7.22, 32.72], [1.72, 0.07, 32.75], [4.6, 4.04, 32.32], [1.84, 3.13, 32.42], [5.06, 5.7, 32.21], [2.33, 1.54, 32.18], [2.77, 7.42, 32.28], [0.18, 8.26, 31.9], [1.4, 6.34, 30.9], [1.47, 4.12, 31.02]], "relaxed_positions_A": [[2.99, 4.6, 8.13], [0.11, 1.83, 8.99], [1.39, 6.06, 9.03], [2.69, 7.75, 9.96], [4.09, 3.45, 9.86], [5.5, 5.16, 10.74], [1.4, 0.88, 10.75], [2.75, 2.6, 11.6], [4.1, 6.9, 11.62], [5.49, 0.0, 12.47], [1.41, 4.33, 12.47], [2.75, 6.05, 13.35], [4.08, 1.73, 13.33], [0.0, 3.46, 14.2], [1.4, 7.78, 14.2], [2.75, 0.86, 15.07], [4.09, 5.19, 15.07], [0.0, 6.92, 15.93], [1.4, 2.59, 15.93], [2.75, 4.32, 16.8], [4.09, 0.0, 16.8], [0.0, 1.73, 17.66], [1.4, 6.05, 17.66], [2.75, 7.78, 18.53], [4.09, 3.46, 18.53], [0.0, 5.19, 19.39], [1.4, 0.86, 19.39], [2.75, 2.59, 20.26], [4.09, 6.92, 20.26], [0.0, 0.0, 21.12], [1.4, 4.32, 21.12], [2.75, 6.05, 21.99], [4.09, 1.73, 21.99], [0.0, 3.46, 22.85], [1.4, 7.78, 22.85], [2.75, 0.86, 23.72], [4.09, 5.19, 23.72], [0.0, 6.92, 24.58], [1.4, 2.59, 24.58], [2.72, 4.34, 25.39], [4.1, 0.02, 25.46], [0.03, 1.72, 26.38], [1.4, 6.05, 26.33], [2.81, 7.72, 27.19], [4.09, 3.54, 27.07], [5.43, 5.3, 28.09], [1.43, 0.7, 28.14], [2.75, 2.55, 28.68], [3.87, 6.87, 29.13], [5.16, 0.24, 29.89], [0.87, 3.61, 29.53], [4.43, 2.49, 30.31], [4.03, 5.46, 7.49], [2.48, 3.71, 7.06], [4.93, 0.76, 8.14], [1.05, 2.55, 8.03], [0.54, 6.64, 7.95], [3.54, 8.23, 8.83], [4.22, 5.73, 48.56], [5.07, 7.83, 48.94], [2.68, 4.34, 47.84], [5.26, 3.69, 48.08], [0.51, 6.08, 47.25], [3.21, 1.57, 48.06], [0.89, 7.7, 47.68], [4.02, 0.13, 47.86], [1.07, 4.44, 47.24], [3.78, 3.04, 47.42], [2.69, 7.65, 47.21], [5.46, 0.27, 46.77], [1.24, 3.96, 45.55], [3.98, 3.1, 45.59], [2.68, 7.25, 45.33], [5.42, 0.14, 45.04], [2.8, 4.12, 44.69], [0.0, 3.13, 44.61], [3.36, 5.75, 44.79], [0.51, 1.54, 44.28], [1.1, 7.54, 44.64], [3.78, 8.4, 44.6], [2.37, 1.0, 43.15], [5.12, 6.38, 43.15], [2.37, 3.39, 43.15], [5.12, 3.99, 43.15], [0.92, 8.48, 41.71], [3.67, 7.55, 41.72], [4.09, 1.57, 41.69], [1.34, 5.8, 41.68], [4.65, 3.19, 41.67], [1.91, 4.19, 41.67], [4.8, 0.11, 41.12], [2.05, 7.27, 41.12], [0.73, 3.18, 40.78], [3.48, 4.2, 40.78], [4.9, 8.53, 39.34], [2.16, 7.5, 39.35], [0.84, 2.95, 39.01], [3.59, 4.43, 39.01], [0.98, 8.51, 38.46], [3.73, 7.52, 38.46], [1.54, 1.48, 38.44], [4.29, 5.9, 38.44], [4.71, 3.22, 38.41], [1.97, 4.16, 38.41], [0.51, 5.33, 36.97], [3.26, 2.05, 36.97], [0.51, 7.72, 36.97], [3.26, 8.31, 36.97], [4.54, 4.16, 35.62], [1.79, 3.26, 35.63], [2.24, 5.94, 35.49], [4.98, 1.47, 35.57], [2.8, 7.56, 35.44], [0.04, 8.5, 35.48], [2.94, 4.44, 35.0], [0.18, 2.95, 35.05], [4.36, 7.58, 34.5], [1.57, 8.53, 34.54], [3.06, 4.08, 33.26], [0.3, 3.18, 33.3], [4.42, 7.22, 32.72], [1.71, 0.06, 32.75], [4.58, 4.04, 32.33], [1.83, 3.13, 32.42], [5.07, 5.69, 32.24], [2.3, 1.53, 32.19], [2.76, 7.4, 32.3], [0.17, 8.25, 31.92], [1.38, 6.34, 30.91], [1.48, 4.12, 31.02]], "largest_force_eV_per_A": 0.059}, "notes_on_the_results": {"warnings": ["Si₃Ge's bare levels, and so the dipole, are those of its partly filled plane, and may be far from a real surface's. So may the line-up, where the crystals hardly bond.", "CaAl₄O₇'s bare levels, and so the dipole, are those of its partly filled plane, and may be far from a real surface's. So may the line-up, where the crystals hardly bond."]}, "run_times": ["structure search with the learned potential PET-MAD and D3 (130 atoms): 564 s on 16 vCPUs (AMD EPYC).", "r²SCAN+rVV10 potentials and edges of a bulk crystal in our DFT code, 2 runs (4 to 24 atoms): 4 to 5 s each on 16 vCPUs (AMD EPYC).", "HSE06 band edges of a bulk crystal in our DFT code, 2 runs (4 to 24 atoms): 7 to 12 s each on 16 vCPUs (AMD EPYC).", "r²SCAN+rVV10 relaxation of a slab in our DFT code, 3 runs (58 to 130 atoms): 50 to 503 s each on 16 vCPUs (AMD EPYC, Intel Xeon).", "r²SCAN+rVV10 single point of a slab in our DFT code, 3 runs (58 to 130 atoms): 22 to 158 s each on 16 vCPUs (AMD EPYC, Intel Xeon)."]}